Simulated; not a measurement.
{"kind": "a ferroelectric domain wall in a random alloy", "material": "Zr₀.₉₁₇Si₀.₀₈₃O₂", "phase": "the polar orthorhombic phase (Pca2₁), with its long axis a, its polar and spacer layers of oxygen stacked along b, and its polar axis c. Its non-polar parent is taken as the cubic fluorite", "condition": "on its own relaxed lattice", "wall": "180° wall on (010), with the tetragonal pattern kept and the polar layers in register", "domains": "B is A under the operation (−a,b,−c) about a cation's site of the cubic fluorite. The tetragonal pattern is the oxygen columns' alternating shift along a.", "route": "As the wall moves, each oxygen stays within its own tetrahedron of cations.", "method": "Plane-wave PAW DFT at 0 K, with no applied field and no zero-point energy, in the DFT code, whose builds are named with the runs below. The main method is r²SCAN+rVV10, on whose forces the structures were relaxed. The periodic cell has 216 sites and two walls, and is 45 Å long. The learned potential PET-MAD proposed some starts and steps.", "no_result": "On relaxing in r²SCAN+rVV10, even a single domain didn't stay polar throughout. In its two polarities, 5 and 8 of its 18 rows went nearly halfway to reversing, or further.", "run_times": ["r²SCAN+rVV10 relaxation of the unit cell, with starts or steps proposed by the learned potential PET-MAD, and its Berry phases (12 atoms): 42 s on 8 vCPUs (AMD EPYC).", "r²SCAN+rVV10 relaxations and elastic bands of a clean wall in the DFT code, with starts or steps proposed by the learned potential PET-MAD and a rough term for long-range fields (108 atoms): 2,307 s on 16 vCPUs (AMD EPYC).", "r²SCAN+rVV10 single points, with a search for lower electronic states (108 atoms): 869 s on 16 vCPUs (AMD EPYC).", "r²SCAN+rVV10 relaxations of the alloy's two single domains, in the DFT code, with starts or steps proposed by the learned potential PET-MAD (216 atoms): 5,719 s on 16 vCPUs (Intel Xeon)."]}